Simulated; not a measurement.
{"series": "Diffusion of Ge in place of Si, with one Si vacancy, along grain boundaries of NiSi2 (fluorite)", "what_changes": "the boundary", "about": "These values are gathered from the members' own records, and the series may have further members that aren't given here. A pair of members is compared in the methods that have both. The methods disagree on it if two put it in opposite orders, each by more than any stated margin, and it's otherwise too close to tell if one is within that margin. Signs are counted likewise. A percentage is null where the mean size is within the margin. Agreement between methods doesn't show that they're right.", "quantities": [{"quantity": "migration barrier in the easiest direction, in eV", "methods_and_checks": ["r²SCAN forms and saddles in the DFT code, from a learned potential's search, with the other methods as single points on those structures, scaled to their own lattices. They're at 0 K, with one defect in a small periodic cell. Each migration barrier counts from the lowest state in its own cell, so a boundary that binds the mover can have a higher one than the crystal and still carry more. A migration barrier leaves out the cost of forming the defect. Antisites weren't sought beside a guest, while one of the host's own defects stands for any small group that was found with that atom less or more. Too few measurements could be compared to pass or fail our migration barriers in conducting compounds. The mean error of r²SCAN was 1.56 eV for 3 loosely measured activation energies of guests in films of TiN (205% of their size, with all of ours too high). Such measurements disagree widely, and a film may have open gaps between its grains. "], "members": [{"member": "Σ11 (113)[1-10] symmetric tilt boundary", "r²SCAN": 1.92, "PBEsol": 1.7, "RPBE": 1.63}, {"member": "Σ5 (310)[001] symmetric tilt boundary", "note": "At the boundary a lone Si vacancy's lowest form has antisites in r²SCAN. Those weren't sought systematically beside the guest, so the pair may be only metastable, and its values don't compare with that vacancy's.", "r²SCAN": 1.33, "PBEsol": 1.21, "RPBE": 1.18}, {"member": "Σ5 (210)[001] symmetric tilt boundary", "r²SCAN": 1.34, "PBEsol": 1.28, "RPBE": 1.19}], "agreement": {"margin": 0.05, "all methods": {"on_each_member's_sign": {"agree": 3, "disagree": 0}, "on_each_pair's_order": {"agree": 2, "disagree": 0, "too_close_to_tell": 1}}, "PBEsol against r²SCAN": {"on_each_member's_sign": {"agree": 3, "disagree": 0}, "on_each_pair's_order": {"agree": 2, "disagree": 0, "too_close_to_tell": 1}, "mean_difference": -0.133, "mean_absolute_difference_as_percent_of_the_mean_size": 8.7, "mean_absolute_difference_in_changes_between_members_as_percent_of_their_mean_size": 27.1}, "RPBE against r²SCAN": {"on_each_member's_sign": {"agree": 3, "disagree": 0}, "on_each_pair's_order": {"agree": 2, "disagree": 0, "too_close_to_tell": 1}, "mean_difference": -0.197, "mean_absolute_difference_as_percent_of_the_mean_size": 12.9, "mean_absolute_difference_in_changes_between_members_as_percent_of_their_mean_size": 23.7}}}, {"quantity": "segregation energy of the lowest state, in eV (negative where it's bound)", "methods_and_checks": ["r²SCAN forms and saddles in the DFT code, from a learned potential's search, with the other methods as single points on those structures, scaled to their own lattices. They're at 0 K, with one defect in a small periodic cell. Each migration barrier counts from the lowest state in its own cell, so a boundary that binds the mover can have a higher one than the crystal and still carry more. A migration barrier leaves out the cost of forming the defect. Antisites weren't sought beside a guest, while one of the host's own defects stands for any small group that was found with that atom less or more. Too few measurements could be compared to pass or fail our migration barriers in conducting compounds. The mean error of r²SCAN was 1.56 eV for 3 loosely measured activation energies of guests in films of TiN (205% of their size, with all of ours too high). Such measurements disagree widely, and a film may have open gaps between its grains. "], "members": [{"member": "Σ11 (113)[1-10] symmetric tilt boundary", "r²SCAN": -0.62, "PBEsol": -0.78, "RPBE": -0.86}, {"member": "Σ5 (310)[001] symmetric tilt boundary", "note": "At the boundary a lone Si vacancy's lowest form has antisites in r²SCAN. Those weren't sought systematically beside the guest, so the pair may be only metastable, and its values don't compare with that vacancy's."}, {"member": "Σ5 (210)[001] symmetric tilt boundary", "r²SCAN": -0.27, "PBEsol": -0.33, "RPBE": -0.41}]}, {"quantity": "migration barrier in the easiest direction less the perfect crystal's, in eV", "methods_and_checks": ["r²SCAN forms and saddles in the DFT code, from a learned potential's search, with the other methods as single points on those structures, scaled to their own lattices. They're at 0 K, with one defect in a small periodic cell. Each migration barrier counts from the lowest state in its own cell, so a boundary that binds the mover can have a higher one than the crystal and still carry more. A migration barrier leaves out the cost of forming the defect. Antisites weren't sought beside a guest, while one of the host's own defects stands for any small group that was found with that atom less or more. Too few measurements could be compared to pass or fail our migration barriers in conducting compounds. The mean error of r²SCAN was 1.56 eV for 3 loosely measured activation energies of guests in films of TiN (205% of their size, with all of ours too high). Such measurements disagree widely, and a film may have open gaps between its grains. "], "members": [{"member": "Σ11 (113)[1-10] symmetric tilt boundary", "r²SCAN": 0.48, "PBEsol": 0.39, "RPBE": 0.37}, {"member": "Σ5 (310)[001] symmetric tilt boundary", "note": "At the boundary a lone Si vacancy's lowest form has antisites in r²SCAN. Those weren't sought systematically beside the guest, so the pair may be only metastable, and its values don't compare with that vacancy's.", "r²SCAN": -0.11, "PBEsol": -0.09}, {"member": "Σ5 (210)[001] symmetric tilt boundary", "r²SCAN": -0.1, "PBEsol": -0.02}]}, {"quantity": "activation energy of that mover's dilute flux in the easiest direction less the perfect crystal's, in eV (with the segregation energy counted)", "methods_and_checks": ["r²SCAN forms and saddles in the DFT code, from a learned potential's search, with the other methods as single points on those structures, scaled to their own lattices. They're at 0 K, with one defect in a small periodic cell. Each migration barrier counts from the lowest state in its own cell, so a boundary that binds the mover can have a higher one than the crystal and still carry more. A migration barrier leaves out the cost of forming the defect. Antisites weren't sought beside a guest, while one of the host's own defects stands for any small group that was found with that atom less or more. Too few measurements could be compared to pass or fail our migration barriers in conducting compounds. The mean error of r²SCAN was 1.56 eV for 3 loosely measured activation energies of guests in films of TiN (205% of their size, with all of ours too high). Such measurements disagree widely, and a film may have open gaps between its grains. "], "members": [{"member": "Σ11 (113)[1-10] symmetric tilt boundary", "r²SCAN": -0.15, "PBEsol": -0.39, "RPBE": -0.49}, {"member": "Σ5 (310)[001] symmetric tilt boundary", "note": "At the boundary a lone Si vacancy's lowest form has antisites in r²SCAN. Those weren't sought systematically beside the guest, so the pair may be only metastable, and its values don't compare with that vacancy's."}, {"member": "Σ5 (210)[001] symmetric tilt boundary", "r²SCAN": -0.37, "PBEsol": -0.35, "RPBE": -0.48}]}]}